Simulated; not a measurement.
{"property": "local vibrational modes of a defect", "host": "silicon", "formula": "Si", "defect": "N on a site of Si", "symbol": "N_Si", "charge": "+1", "space_group_of_the_host": "Fd-3m", "series": ["Local modes of an atom on a site of Si in silicon", "Local modes of N_Si in silicon, by charge", "Local modes of N_Si(+1) across hosts"], "method": "Every value is calculated by DFT, and not measured, in the plane-wave PAW program VASP 6.6.1, and is in the meta-GGA r²SCAN unless it's under another method's name. The cell has 216 sites, on the lattice of r²SCAN in our DFT code, with one mean-value k-point, a cutoff of 500 eV and the PAW files N_GW_new and Si. Its charge has a uniform background, and its forces no correction for that. Each run began with a rough one in PBEsol, from neutral atoms, whose mismatch in charge can set off a BRMIX warning there. The form and spin that it starts from were the lowest at this charge in HSE06, in a search of many sites, shapes and spins in our DFT code, on an earlier build, in which this charge is stable for some Fermi levels. That leaves out states whose carrier spreads into the host's bands. Such a search misses a lower form in about 4% of cases. r²SCAN relaxed that start, and moved the light atom (N#1) by ±0.02 Å along three axes. The other force constants began as the perfect supercell's in r²SCAN, with guessed springs for new bonds. Those that a local mode needs were then calculated, by further moves along it, until at least 95% of it lay along calculated moves. That analysis is by our own code. To compare methods, r²SCAN, the screened hybrid HSE06 and the GGAs PBEsol and RPBE were each set to relax the defect in a cell of 64 sites with one k-point, and to move one light atom there along its stiffest axis. All keep that one lattice. Each method's own would change its values. There is no dispersion term, spin–orbit coupling, temperature or zero-point expansion of the lattice.", "lab_check": "For modes of heavier atoms, r²SCAN passed a check against 45 measured lines in semiconductors, with none in an oxide. It found no mode for one. Its harmonic values of the rest were 2.0% off on average and 9% at worst, and its changes between defects in one host were 8% off, with the right sign in 269 of the 270 that were over 3%. HSE06 was about 2% off, and PBEsol and RPBE 3 to 4% too low. Over both H and heavier atoms, 45 isotope shifts were 4.6% off. Most of the measured lines were read in abstracts, reviews and tables, and no mode in a gap of the host's bands was among them.", "known_error": "In four defects in silicon, a 2×2×2 k-mesh changed the local modes in this cell by at most 1.3%. But it changed the two of H beside Pt by 6% and 25%, and H beside Ag didn't converge on it, so a defect with a deep level and a soft bond can be much further off. Harder PAW files at 950 eV changed 115 defects' modes by 0.5% on average and 7% at most. Moving every atom changed three defects' by at most 0.2%. A mode near a band's edge can count as local in one cell and not in another, and one can be missed if it's weakly localised, above all in a gap, or if it lies mostly on a displaced neighbour. Under 1,000 cm⁻¹ HSE06's values, which come from its forces, are now and then rough. ", "definitions": "A local mode here lies outside the perfect crystal's phonon bands (over 1% above their top, or in a gap and 2.5% clear of them), and has at least 30% of its kinetic energy on the light atoms and their neighbours. The defect's other atoms may have modes of their own, which are given apart, and only where they were calculated and lie over 2% above the bands. The point group is that of the atoms within about 3 Å of the defect, to 0.05 Å. Modes that it makes degenerate are given as one, at their mean, since the cell's shape and its k-points can split them, and can lower the point group too. Wavenumbers are harmonic unless they're called anharmonic, and are for each element's commonest isotope. Whether a mode shows in infrared absorption or Raman scattering isn't calculated. A light atom's force constants and own wavenumbers are with every other atom held, along its three principal axes, and aren't lines of a spectrum. Its quartiles are those of the wavenumbers among which its kinetic energy along that axis is shared once all atoms move. Inside the host's bands these are rough, since they rest mostly on the perfect crystal's force constants, and are no sharp lines. A small v is a vacancy.", "structure_in_r²SCAN": {"shape": "One N lies on a 4-fold site of Si, with 4 Si at 2.03 Å.", "point_group": "Td", "atoms_Å": {"N#1": "0.000 0.000 0.000", "Si#2": "1.170 -1.171 -1.172", "Si#3": "-1.172 1.171 -1.172", "Si#4": "1.172 1.172 1.171", "Si#5": "-1.175 -1.175 1.174"}, "largest_force_left_eV/Å": 0.003}, "electrons_in_r²SCAN": {"net_spin_μB": 0, "least_gap_within_one_spin_at_the_k_point_eV": 0.64, "energies_of_other_net_spins_above_it_unrelaxed_with_64_sites_and_one_k_point_eV": {"2 μB": 0.77}}, "top_of_the_host's_phonon_bands_in_r²SCAN": "519 cm⁻¹, from the force constants of a perfect cell of 216 sites.", "local_modes": "In r²SCAN none was found about N#1, whose motion is shared among the host's own modes, or only weakly localised.", "light_atoms_in_r²SCAN": [{"atom": "N#1", "neighbours_Å": {"Si#2": 2.029, "Si#3": 2.029, "Si#4": 2.03, "Si#5": 2.034}, "principal_axes": [{"axis": "0.53 -0.80 -0.30", "force_constant_eV/Å²": 9.15, "own_wavenumber_cm⁻¹": 422, "quartiles_cm⁻¹": [380, 400, 500]}, {"axis": "0.62 0.12 0.78", "force_constant_eV/Å²": 9.13, "own_wavenumber_cm⁻¹": 421, "quartiles_cm⁻¹": [380, 400, 490]}, {"axis": "-0.58 -0.59 0.55", "force_constant_eV/Å²": 8.8, "own_wavenumber_cm⁻¹": 413, "quartiles_cm⁻¹": [370, 400, 480]}]}], "own_wavenumber_of_N#1_along_its_stiffest_axis": {"by_method_with_64_sites_and_one_k_point_cm⁻¹": {"r²SCAN": 417, "HSE06": 441, "PBEsol": 416, "RPBE": 410}, "methods'_range_as_%_of_their_mean": 7.2}, "bonds_by_method_with_64_sites_and_one_k_point_Å": {"mean from N#1 to Si#2, Si#3, Si#4 and Si#5": {"r²SCAN": 2.044, "HSE06": 2.033, "PBEsol": 2.028, "RPBE": 2.046}}, "host_crystal": {"primitive_cell_Å": ["0.0000 2.7221 -2.7221", "-2.7221 -2.7221 0.0000", "0.0000 2.7221 2.7221"], "supercell_matrices": {"216 sites": [[-3, -6, -3], [-3, 0, 3], [-3, 0, -3]], "64 sites": [[-2, -4, -2], [-2, 0, 2], [-2, 0, -2]]}}, "run_times": ["r²SCAN relaxation, force constants and local modes, in VASP, in the main cell (216 atoms): 1,615 s on 32 vCPUs (AMD EPYC).", "r²SCAN relaxation and displacements, in VASP, in the small cell (64 atoms): 360 s on 16 vCPUs (AMD EPYC).", "HSE06 relaxation and displacements, in VASP, in the small cell (64 atoms): 367 s on 16 vCPUs (AMD EPYC).", "PBEsol relaxation and displacements, in VASP, in the small cell (64 atoms): 64 s on 16 vCPUs (AMD EPYC).", "RPBE relaxation and displacements, in VASP, in the small cell (64 atoms): 59 s on 16 vCPUs (AMD EPYC).", "r²SCAN single point at another spin, in VASP, in the small cell (64 atoms): 52 s on 16 vCPUs (AMD EPYC)."]}